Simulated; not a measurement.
{"material": "P3₁21 GeO₂(10-11) on Cmcm InI(010)", "family": "junctions of semiconductors and insulators", "design": {"substrate": "InI", "film": "GeO2 P3_121", "fit": 1}, "method": "One abrupt interface between two stoichiometric slabs in vacuum, at 0 K, with the film strained to the substrate. Indices are on the axes of each space group's standard setting. Each crystal was relaxed beforehand in r²SCAN+rVV10 in VASP. The learned potential PET-MAD ranked its faces and endings, and with D3 chose the arrangement, and but for magnetic metals and some other magnets set the film's thinning and inner displacements and each slab's far face, which DFT holds as they are. r²SCAN+rVV10 in our DFT code (PAW, 480 eV, dipole correction) relaxed up to 6 Å on each side of the interface, and the same atoms of each slab alone, for up to three pairs of endings. The values are those of the pair with the highest work of separation less the cost of its two cuts, which is the potential's less what the bare slabs gain in DFT. Band edges are those of the unstrained bulk crystals in HSE06, plus any spin–orbit shift from r²SCAN in VASP, lined up by the atoms' potentials in each slab's middle, and followed to the interface along any field there.", "check_against_measurements": {"summary": "The valence offsets were compared with published measurements on 103 pairs, whatever face was measured, and the conduction offsets on 40, many of them derived from measured gaps. They were 0.91 and 0.93 eV off (root mean square). Half of the valence offsets were within 0.38 eV, but 19 missed by over 1 eV, and the worst by 3.9 eV. Sorted afterwards, those with a face that is said to be made neutral by a partly filled plane, or with a warning of a field, did no better than predicting no change, and those with a gap of over 6 eV were about 1.2 eV off. The work and the dipole are unchecked. About a fifth of the library was added after this comparison: most of its magnets, ordered alloys and semimetals, every crystal of over 24 atoms, and those with Pr, Nd or a noble gas.", "properties": {"valence offset": {"bar": "missed, with a mean error in a change of 0.92 eV, against a bar of 0.35 and 1.76 for predicting no change", "least_change_taken_as_resolved": "0.95 eV"}, "conduction offset": {"bar": "missed, with a mean error in a change of 0.70 eV, against a bar of 0.35 and 1.42 for predicting no change", "least_change_taken_as_resolved": "0.95 eV"}}}, "known_limit": "Our DFT code often warns that a k-mesh, which is shifted off Γ, lacks the crystal's symmetry. For 107 bulk crystals with that warning, the HSE06 gaps were within 0.1 eV of VASP's. Its effect on the slabs is untested.", "warnings": ["Nothing tests how far the two crystals would react in time, or whether this interface could be grown. Other faces, endings or oxygen contents can give very different values."], "caution": "Some of these results are doubtful; see the notes after them.", "substrate": {"formula": "InI", "space_group": "Cmcm", "lattice_lengths_A": [4.852, 12.628, 4.711], "face": "(010)", "cells_in_the_ending": 1, "outer_planes_before_relaxing": "In, I at 0.6 Å", "on_the_relaxed_bare_face": "each element's outermost atom lies at a depth of 0.0 Å for In and 0.6 Å for I", "hse06_gap_eV": 1.42, "r2scan_rvv10_gap_without_spin_orbit_coupling_eV": 1.26, "spin_orbit_coupling_included": true, "bare_ionisation_energy_eV": 4.67, "bare_electron_affinity_eV": 3.25}, "film": {"formula": "GeO2", "space_group": "P3_121", "lattice_lengths_A": [4.927, 4.927, 5.651], "face": "(10-11)", "cells_in_the_ending": 1, "outer_planes_before_relaxing": "O, GeO at 0.9 Å, GeO₂ at 1.3 Å, GeO at 1.8 Å", "on_the_relaxed_bare_face": "each element's outermost atom lies at a depth of 0.0 Å for O and 1.0 Å for Ge", "note": "The lattice lengths are the unstrained crystal's, and the bare levels the strained film's.", "hse06_gap_eV": 5.43, "r2scan_rvv10_gap_without_spin_orbit_coupling_eV": 4.14, "spin_orbit_coupling_included": true, "bare_ionisation_energy_eV": 9.41, "bare_electron_affinity_eV": 3.97}, "fit": "2 cells of GeO₂(10-11) on 3 of InI(010), with [1-210] along [100], in 68.6 Å² and 156 atoms; the film is strained by −0.2% and −1.5% in the plane and +0.7% along its normal", "values": {"valence_offset_eV": -3.94, "conduction_offset_eV": 0.08, "work_of_separation_J_per_m2": 0.63, "shortest_distance_across_A": 2.11, "interface_dipole_eV": 0.8, "alignment": "between types I and II, as the two conduction edges are nearly level"}, "standard_errors": {}, "definitions": {"valence_offset_eV": "The film's valence edge less the substrate's.", "conduction_offset_eV": "The film's conduction edge less the substrate's.", "work_of_separation_J_per_m2": "The energy to part the interface into two relaxed slabs, with the film still strained.", "shortest_distance_across_A": "The shortest distance between an atom of the substrate and one of the film.", "interface_dipole_eV": "How far joining raises the film's levels against the substrate's, from where a common vacuum level puts them."}, "search": ["the learned potential PET-MAD, with D3's dispersion, relaxed 32 placings, and has a work of separation of 0.64 J/m² for this one", "InI ends, before relaxing and in one cell of its face, in In, I at 0.6 Å", "GeO₂ ends, before relaxing and in one cell of its face, in O, GeO at 0.9 Å, GeO₂ at 1.3 Å, GeO at 1.8 Å", "GeO₂ is chiral, and the search may have laid it in either hand"], "other_endings": [], "bonding": "shortest distance across 2.11 Å (O–In, the film's atom first); contacts within 1.17 times their covalent radii and 0.7 Å of both atoms' shortest: O–In 4.4 per nm² at 2.11–2.36 Å, Ge–I 1.5 per nm² at 2.55 Å, Ge–In 1.5 per nm² at 2.59 Å", "structure": {"cell_A": [[0.0, 4.852, 0.0], [-14.133, 0.0, 0.0], [0.0, 0.0, 60.48]], "symbols": "In I I In In I I In In I I In In I I In In I I In In I I In In I I In In I I In In I I In In I I In In I I In In I I In O O Ge O Ge O Ge O O O O Ge O Ge O Ge O O O O Ge O Ge O Ge O O O O Ge O Ge O Ge O O O O Ge O Ge O Ge O O O O Ge O Ge O Ge O O O O Ge O Ge O Ge O O O O Ge O Ge O Ge O O O O Ge O Ge O Ge O O O O Ge O Ge O Ge O O O O Ge O Ge O Ge O O O O Ge O Ge O Ge O O", "substrate_atoms": 48, "positions_from_the_learned_potential_A": [[-8.24, 4.85, 7.64], [-5.88, 2.43, 8.21], [-8.24, 0.0, 10.85], [-5.9, 2.42, 11.43], [-8.24, 2.43, 13.94], [-5.89, 4.85, 14.53], [-8.24, 2.43, 17.15], [-5.89, 0.0, 17.74], [-8.24, 4.85, 20.25], [-5.89, 2.43, 20.84], [-8.24, 0.0, 23.46], [-5.89, 2.43, 24.05], [-8.21, 2.93, 26.42], [-5.81, 0.09, 26.83], [-7.94, 2.45, 29.63], [-6.44, 3.16, 31.84], [-3.52, 4.85, 7.64], [-1.17, 2.43, 8.21], [-3.53, 0.0, 10.85], [-1.18, 2.42, 11.43], [-3.53, 2.43, 13.94], [-1.18, 4.85, 14.53], [-3.53, 2.43, 17.15], [-1.18, 0.0, 17.74], [-3.53, 4.85, 20.25], [-1.18, 2.43, 20.84], [-3.53, 0.0, 23.46], [-1.18, 2.43, 24.05], [-3.48, 2.7, 28.15], [-1.07, 0.0, 27.5], [-4.5, 4.81, 30.71], [-1.78, 2.23, 31.07], [-12.95, 4.85, 7.64], [-10.59, 2.43, 8.21], [-12.95, 0.0, 10.85], [-10.61, 2.42, 11.43], [-12.96, 2.43, 13.94], [-10.6, 4.85, 14.53], [-12.96, 2.43, 17.15], [-10.6, 0.0, 17.74], [-12.96, 4.85, 20.25], [-10.6, 2.43, 20.84], [-12.96, 0.0, 23.46], [-10.6, 2.43, 24.05], [-12.91, 2.77, 26.49], [-10.69, 0.09, 27.36], [-13.29, 4.35, 31.35], [-9.77, 0.32, 31.71], [-1.0, 4.73, 52.84], [-13.05, 2.74, 52.13], [-2.95, 2.2, 50.73], [-11.32, 0.56, 51.52], [-0.28, 3.8, 51.69], [-10.26, 2.96, 50.99], [-11.83, 2.18, 51.08], [-1.32, 2.66, 50.68], [-13.73, 4.59, 50.2], [-12.27, 2.19, 49.37], [-10.38, 0.07, 48.77], [-0.2, 4.28, 48.61], [-1.75, 0.23, 48.3], [-11.81, 1.08, 48.14], [-0.47, 2.69, 47.94], [-1.95, 1.85, 47.7], [-13.06, 0.03, 47.56], [-11.29, 2.02, 46.77], [-2.46, 2.01, 46.06], [-0.77, 4.83, 45.25], [-11.79, 1.82, 45.1], [-13.34, 2.58, 44.8], [-2.08, 1.0, 44.7], [-12.05, 0.16, 44.63], [-13.58, 4.23, 44.31], [-10.49, 2.45, 44.14], [-1.66, 2.02, 43.34], [-14.02, 4.44, 42.63], [-12.34, 2.4, 41.83], [-2.16, 1.82, 41.68], [-10.77, 0.15, 41.38], [-13.64, 3.42, 41.27], [-2.41, 0.16, 41.2], [-11.01, 1.8, 40.88], [-0.86, 2.45, 40.71], [-13.22, 4.44, 39.92], [-11.46, 2.01, 39.2], [-2.67, 2.41, 38.36], [-13.71, 4.21, 38.26], [-1.11, 0.11, 37.88], [-11.09, 0.98, 37.86], [-13.94, 2.54, 37.8], [-1.34, 1.78, 37.44], [-12.4, 4.83, 37.28], [-10.7, 1.99, 36.48], [-1.74, 2.03, 35.76], [-0.08, 0.02, 34.8], [-11.13, 1.79, 34.82], [-12.64, 2.58, 34.4], [-1.42, 1.1, 34.33], [-11.38, 0.17, 34.2], [-12.92, 4.21, 33.89], [-2.71, 4.85, 33.86], [-1.04, 2.11, 33.0], [-8.07, 2.3, 52.84], [-5.98, 0.31, 52.13], [-10.01, 4.63, 50.73], [-4.25, 2.99, 51.52], [-7.35, 1.37, 51.69], [-3.19, 0.53, 50.99], [-4.76, 4.6, 51.08], [-8.38, 0.24, 50.68], [-6.67, 2.16, 50.2], [-5.2, 4.61, 49.37], [-3.31, 2.5, 48.77], [-7.27, 1.86, 48.61], [-8.82, 2.66, 48.3], [-4.74, 3.51, 48.14], [-7.53, 0.27, 47.94], [-9.02, 4.27, 47.7], [-5.99, 2.45, 47.56], [-4.22, 4.44, 46.77], [-9.52, 4.44, 46.06], [-7.84, 2.4, 45.25], [-4.72, 4.24, 45.1], [-6.27, 0.15, 44.8], [-9.14, 3.42, 44.7], [-4.98, 2.59, 44.63], [-6.51, 1.8, 44.31], [-3.42, 0.03, 44.14], [-8.72, 4.44, 43.34], [-6.96, 2.01, 42.63], [-5.27, 4.83, 41.83], [-9.22, 4.24, 41.68], [-3.7, 2.58, 41.38], [-6.58, 1.0, 41.27], [-9.48, 2.59, 41.2], [-3.94, 4.23, 40.88], [-7.92, 0.03, 40.71], [-6.16, 2.02, 39.92], [-4.39, 4.44, 39.2], [-9.74, 4.83, 38.34], [-6.63, 1.81, 38.25], [-8.18, 2.57, 37.89], [-4.0, 3.42, 37.85], [-6.88, 0.15, 37.75], [-8.4, 4.22, 37.41], [-5.33, 2.44, 37.29], [-3.63, 4.51, 36.52], [-8.85, 4.39, 35.71], [-7.14, 2.26, 34.97], [-3.99, 4.22, 34.85], [-5.51, 0.09, 34.28], [-8.39, 3.34, 34.41], [-4.24, 2.52, 34.53], [-5.75, 1.81, 33.94], [-9.79, 2.37, 33.85], [-7.98, 4.18, 32.92]], "relaxed_positions_A": [[-8.24, 4.85, 7.64], [-5.88, 2.43, 8.21], [-8.24, 0.0, 10.85], [-5.9, 2.42, 11.43], [-8.24, 2.43, 13.94], [-5.89, 4.85, 14.53], [-8.24, 2.43, 17.15], [-5.89, 0.0, 17.74], [-8.24, 4.85, 20.25], [-5.89, 2.43, 20.84], [-8.24, 0.0, 23.46], [-5.89, 2.43, 24.05], [-8.24, 2.93, 26.39], [-5.89, 0.09, 26.93], [-8.05, 2.39, 29.74], [-6.43, 3.17, 31.81], [-3.52, 4.85, 7.64], [-1.17, 2.43, 8.21], [-3.53, 0.0, 10.85], [-1.18, 2.42, 11.43], [-3.53, 2.43, 13.94], [-1.18, 4.85, 14.53], [-3.53, 2.43, 17.15], [-1.18, 0.0, 17.74], [-3.53, 4.85, 20.25], [-1.18, 2.43, 20.84], [-3.53, 0.0, 23.46], [-1.18, 2.43, 24.05], [-3.45, 2.69, 27.83], [-0.95, 0.02, 27.63], [-4.5, 4.83, 30.76], [-1.79, 2.24, 31.02], [-12.95, 4.85, 7.64], [-10.59, 2.43, 8.21], [-12.95, 0.0, 10.85], [-10.61, 2.42, 11.43], [-12.96, 2.43, 13.94], [-10.6, 4.85, 14.53], [-12.96, 2.43, 17.15], [-10.6, 0.0, 17.74], [-12.96, 4.85, 20.25], [-10.6, 2.43, 20.84], [-12.96, 0.0, 23.46], [-10.6, 2.43, 24.05], [-12.85, 2.79, 26.5], [-10.65, 0.08, 27.46], [-13.28, 4.38, 31.33], [-9.76, 0.18, 31.63], [-1.0, 4.72, 52.8], [-13.05, 2.74, 52.08], [-2.95, 2.2, 50.68], [-11.32, 0.56, 51.48], [-0.28, 3.79, 51.64], [-10.25, 2.95, 50.95], [-11.83, 2.17, 51.04], [-1.32, 2.66, 50.63], [-13.73, 4.58, 50.15], [-12.27, 2.18, 49.32], [-10.38, 0.07, 48.72], [-0.2, 4.28, 48.57], [-1.75, 0.23, 48.25], [-11.81, 1.08, 48.09], [-0.47, 2.69, 47.89], [-1.95, 1.84, 47.66], [-13.05, 0.02, 47.52], [-11.29, 2.01, 46.73], [-2.46, 2.01, 46.01], [-0.77, 4.83, 45.21], [-11.79, 1.81, 45.06], [-13.34, 2.57, 44.76], [-2.08, 0.99, 44.65], [-12.05, 0.16, 44.58], [-13.57, 4.22, 44.26], [-10.49, 2.45, 44.09], [-1.65, 2.01, 43.3], [-14.02, 4.43, 42.58], [-12.34, 2.4, 41.78], [-2.16, 1.81, 41.63], [-10.77, 0.14, 41.33], [-13.64, 3.42, 41.22], [-2.41, 0.16, 41.15], [-11.01, 1.8, 40.83], [-0.86, 2.45, 40.66], [-13.22, 4.44, 39.87], [-11.46, 2.01, 39.15], [-2.67, 2.4, 38.35], [-13.71, 4.19, 38.2], [-1.11, 0.1, 37.87], [-11.08, 0.97, 37.8], [-13.94, 2.52, 37.77], [-1.35, 1.77, 37.41], [-12.39, 4.81, 37.24], [-10.7, 2.0, 36.44], [-1.76, 2.04, 35.74], [-0.07, 0.04, 34.8], [-11.13, 1.8, 34.76], [-12.64, 2.58, 34.36], [-1.4, 1.12, 34.29], [-11.37, 0.16, 34.18], [-12.93, 4.22, 33.85], [-2.69, 4.86, 33.84], [-1.04, 2.15, 32.99], [-8.06, 2.3, 52.8], [-5.98, 0.31, 52.08], [-10.01, 4.62, 50.68], [-4.25, 2.99, 51.48], [-7.34, 1.37, 51.64], [-3.19, 0.53, 50.95], [-4.76, 4.6, 51.04], [-8.38, 0.23, 50.63], [-6.67, 2.16, 50.15], [-5.2, 4.61, 49.32], [-3.31, 2.49, 48.72], [-7.27, 1.85, 48.57], [-8.82, 2.65, 48.25], [-4.74, 3.51, 48.09], [-7.53, 0.26, 47.89], [-9.01, 4.27, 47.66], [-5.99, 2.45, 47.52], [-4.22, 4.44, 46.73], [-9.52, 4.43, 46.01], [-7.84, 2.4, 45.21], [-4.72, 4.24, 45.06], [-6.27, 0.14, 44.76], [-9.14, 3.42, 44.65], [-4.98, 2.58, 44.58], [-6.51, 1.8, 44.26], [-3.42, 0.02, 44.09], [-8.72, 4.44, 43.3], [-6.96, 2.01, 42.58], [-5.27, 4.83, 41.78], [-9.22, 4.24, 41.63], [-3.7, 2.57, 41.33], [-6.58, 0.99, 41.22], [-9.48, 2.58, 41.15], [-3.94, 4.22, 40.83], [-7.92, 0.02, 40.66], [-6.15, 2.01, 39.87], [-4.39, 4.43, 39.15], [-9.75, 4.83, 38.32], [-6.63, 1.8, 38.19], [-8.18, 2.57, 37.88], [-3.98, 3.42, 37.8], [-6.88, 0.15, 37.72], [-8.41, 4.22, 37.38], [-5.31, 2.43, 37.26], [-3.62, 4.52, 36.5], [-8.87, 4.4, 35.7], [-7.14, 2.29, 34.99], [-3.99, 4.24, 34.81], [-5.51, 0.12, 34.3], [-8.39, 3.35, 34.38], [-4.24, 2.54, 34.5], [-5.77, 1.83, 33.93], [-9.78, 2.39, 33.82], [-7.96, 4.21, 32.92]], "largest_force_eV_per_A": 0.065}, "notes_on_the_results": {"warnings": ["Alone, the slab of GeO₂ carries a field, by which its bare levels were moved 0.20 eV.", "Alone, the slab of GeO₂ has states deep in its gap, as a face that isn't fully reconstructed does. Its bare levels, the dipole and the work may therefore be far from a real surface's, and so may the line-up where the crystals hardly bond.", "The joined cell has rearranged, moving an atom of I in InI by 3.3 Å, and another search could end elsewhere.", "Alone, the slab of GeO₂ has rearranged, moving an atom of O by 1.7 Å. Its bare levels are that slab's, and the work is measured against it."]}, "run_times": ["structure search with the learned potential PET-MAD and D3 (156 atoms): 702 s on 16 vCPUs (AMD EPYC).", "r²SCAN+rVV10 potentials and edges of a bulk crystal in our DFT code, 2 runs (4 to 9 atoms): 4 s each on 16 vCPUs (AMD EPYC).", "HSE06 band edges of a bulk crystal in our DFT code, 2 runs (4 to 9 atoms): 8 to 9 s each on 16 vCPUs (AMD EPYC).", "r²SCAN+rVV10 relaxation of a slab in our DFT code, 3 runs (48 to 156 atoms): 35 to 1,490 s each on 16 vCPUs (AMD EPYC, Intel Xeon).", "r²SCAN+rVV10 single point of a slab in our DFT code, 3 runs (48 to 156 atoms): 48 to 500 s each on 16 vCPUs (AMD EPYC, Intel Xeon)."]}